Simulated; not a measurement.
{"formula": "Tl3AgBe2F8", "space_group": "P-3m1", "property": "Bader charges", "method": {"name": "r²SCAN, with Bader's analysis of the density", "program": "our DFT code", "known_error": "In our tests on over 100 crystals, our DFT code's and VASP's mean charges of an element differed by 0.01 e in the median, and by about 0.3 e at most, in perchlorates, where our DFT code's match a calculation with all the electrons."}, "notes": ["A Bader charge is not an oxidation state: in a salt it's usually smaller, and in an alloy it also counts how the atoms share the space.", "Our own script averages the atoms' charges, and gives any maximum of the density on a bond between two like atoms of a non-metal or metalloid to those atoms.", "The values leave out spin–orbit coupling.", "The remaining notes are on the crystal's structure and ground state.", "r²SCAN puts Cu's and Ag's filled d levels too high, so such a compound's gap is typically 1 to 2 eV too narrow, and can close.", "With spin–orbit coupling a gap in r²SCAN is usually too narrow, so it needn't be nearer the real one than the gap without."], "values": {"mean_charges_e": {"Tl": 0.89, "Ag": 0.79, "Be": 1.78, "F": -0.88}, "mean_basin_volumes_Å3": {"Tl": 26.9, "Ag": 18.2, "Be": 1.3, "F": 14.4}}, "structure": {"cell": {"a": 5.746, "c": 7.573}, "sites": [["Tl", "1a", 0, 0, 0], ["Tl", "2d", "1/3", "2/3", 0.3264], ["Ag", "1b", 0, 0, 0.5], ["Be", "2d", "1/3", "2/3", 0.789], ["F", "2d", "1/3", "2/3", 0.9904], ["F", "6i", 0.1864, 0.8136, 0.7143]], "relaxed_in": "r²SCAN", "starting_structure": "a guess, made by putting other elements into another crystal's structure, and relaxing or resizing it with learned potentials"}, "ground_state": {"method": "r²SCAN", "program": "our DFT code", "energy_above_hull_meV_per_atom": 2, "magnetic_order": "none"}, "run_times": {"this_property": ["Our DFT code, r²SCAN single point with Bader charges (14 atoms, 240 k-points): 28 s on 4 vCPUs (Intel Xeon)."]}}